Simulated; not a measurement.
{"material": "amorphous Si₈₄Al₁₁Ti₅ oxide", "family": "silicate, aluminate and oxynitride glasses", "design": {"Al": 11, "Mg": 0, "Sr": 0, "La": 0, "Y": 0, "Sc": 0, "Ta": 0, "Ti": 5, "nitrogen": 0}, "nominal_atomic_percent": {"Si": 28.52, "Al": 3.73, "Ti": 1.7, "O": 66.04}, "method": "One small cell of this glass, which a learned potential quenched from the melt. r²SCAN in the DFT code relaxed the atoms without spin, in a cell whose volume the potential had set, and HSE06 was run on the result. A gap lies between a cell's highest filled and lowest empty levels at Γ, so tail and defect states count. The formation energy is from the elements' crystals and O₂ and N₂ molecules, with no correction. The quench is many orders of magnitude faster than any real melt's, and the glass has no hydrogen or pores, so a deposited film may be denser or lighter. This composition may crystallise or unmix when it is really melted.", "check_against_measurements": "None of these values has been checked against measurements.", "atoms_in_the_cell": {"Al": 4, "O": 54, "Si": 23, "Ti": 1}, "shows_crystalline_order": false, "formation_energy_ev_per_atom": -2.944, "r2scan_gap_ev": 4.49, "hse06_gap_ev": 5.906, "relaxation": {"converged": true, "steps": 7, "energy_change_ev": -0.117, "largest_force_left_ev_per_angstrom": 0.026}, "structure_from_the_learned_potential": {"cubic_cell_side_angstrom": 10.699, "positions_angstrom": {"Al": [[5.589, 5.167, 5.132], [9.277, 8.594, 3.144], [4.719, 4.744, 8.313], [9.54, 8.383, 8.905]], "O": [[7.728, 3.495, 2.403], [10.199, 8.98, 1.801], [7.371, 2.84, 10.319], [0.084, 1.347, 0.245], [6.613, 8.331, 0.119], [1.544, 2.312, 4.285], [5.357, 9.318, 8.749], [9.274, 1.987, 3.836], [3.748, 0.822, 3.82], [4.962, 3.647, 9.597], [7.703, 2.931, 5.851], [6.64, 1.924, 8.004], [1.69, 8.486, 0.572], [1.418, 10.193, 6.139], [0.58, 5.102, 8.46], [5.55, 4.178, 6.803], [10.137, 7.388, 10.221], [8.068, 8.633, 5.807], [6.463, 5.228, 0.452], [8.79, 6.962, 3.253], [8.336, 0.445, 5.753], [1.503, 3.482, 10.528], [10.309, 2.234, 6.182], [2.192, 1.934, 6.75], [4.128, 7.301, 0.672], [10.462, 8.768, 4.69], [9.027, 1.248, 8.979], [5.936, 10.185, 4.937], [0.811, 0.698, 8.458], [5.206, 1.811, 5.826], [2.133, 6.011, 10.474], [5.437, 4.011, 3.865], [3.996, 8.42, 6.689], [9.593, 6.484, 5.7], [5.254, 6.308, 8.874], [10.288, 8.383, 7.368], [10.433, 3.338, 1.862], [3.014, 8.135, 9.091], [4.244, 6.239, 5.251], [9.468, 4.564, 4.01], [6.228, 1.561, 3.405], [2.399, 8.223, 4.627], [6.9, 0.226, 10.059], [3.235, 10.549, 8.015], [5.398, 3.034, 1.407], [2.875, 4.655, 8.261], [10.297, 9.749, 9.949], [2.033, 1.828, 1.873], [2.041, 6.67, 6.654], [1.426, 10.464, 3.518], [7.935, 8.87, 8.681], [1.325, 4.26, 5.988], [7.184, 5.745, 5.0], [8.087, 9.77, 3.47]], "Si": [[1.624, 5.242, 7.194], [7.556, 9.94, 4.96], [10.389, 0.656, 9.572], [1.923, 0.461, 7.342], [0.078, 8.574, 0.406], [6.196, 3.081, 2.816], [5.228, 0.891, 4.486], [2.755, 7.512, 10.556], [9.581, 8.057, 5.991], [6.726, 9.38, 9.573], [1.723, 4.754, 9.599], [9.238, 3.362, 2.966], [3.913, 9.09, 8.135], [1.319, 9.419, 4.735], [0.849, 2.533, 1.004], [7.473, 1.559, 9.345], [8.667, 5.914, 4.453], [8.917, 1.908, 5.413], [6.044, 3.685, 0.073], [6.295, 2.67, 6.635], [3.233, 7.359, 5.754], [1.128, 2.676, 5.782], [2.229, 1.185, 3.354]], "Ti": [[5.695, 6.774, 10.566]]}}, "structure_relaxed_by_dft": {"cubic_cell_side_angstrom": 10.699, "positions_angstrom": {"Al": [[5.608, 5.172, 5.131], [9.233, 8.619, 3.095], [4.728, 4.733, 8.335], [9.54, 8.402, 8.875]], "O": [[7.713, 3.508, 2.418], [10.155, 9.019, 1.752], [7.346, 2.832, 10.364], [0.149, 1.326, 0.235], [6.744, 8.27, 0.036], [1.507, 2.285, 4.295], [5.357, 9.283, 8.763], [9.264, 1.996, 3.838], [3.747, 0.855, 3.869], [4.951, 3.627, 9.614], [7.704, 2.934, 5.855], [6.661, 1.936, 8.029], [1.659, 8.439, 0.592], [1.45, 10.206, 6.118], [0.592, 5.085, 8.467], [5.563, 4.178, 6.815], [10.099, 7.389, 10.191], [8.073, 8.615, 5.756], [6.41, 5.231, 0.459], [8.784, 6.987, 3.244], [8.32, 0.445, 5.746], [1.505, 3.503, 10.555], [10.293, 2.239, 6.182], [2.187, 1.945, 6.766], [4.148, 7.357, 0.648], [10.46, 8.783, 4.669], [9.025, 1.272, 9.03], [5.927, 10.175, 4.94], [0.784, 0.681, 8.423], [5.224, 1.788, 5.86], [2.157, 6.016, 10.46], [5.429, 3.997, 3.89], [3.982, 8.425, 6.691], [9.608, 6.478, 5.69], [5.226, 6.308, 8.881], [10.302, 8.366, 7.343], [10.424, 3.306, 1.856], [2.964, 8.173, 9.092], [4.24, 6.227, 5.281], [9.48, 4.576, 3.983], [6.242, 1.562, 3.434], [2.391, 8.194, 4.636], [6.882, 0.219, 10.068], [3.249, 10.562, 8.02], [5.377, 3.026, 1.436], [2.879, 4.652, 8.268], [10.304, 9.743, 9.929], [2.053, 1.836, 1.895], [2.046, 6.654, 6.682], [1.458, 10.447, 3.501], [7.968, 8.982, 8.595], [1.323, 4.254, 5.985], [7.199, 5.75, 4.985], [8.065, 9.808, 3.449]], "Si": [[1.625, 5.222, 7.202], [7.548, 9.938, 4.944], [10.395, 0.645, 9.572], [1.934, 0.456, 7.339], [0.06, 8.552, 0.392], [6.189, 3.075, 2.836], [5.243, 0.893, 4.505], [2.764, 7.523, 10.557], [9.583, 8.058, 5.97], [6.759, 9.38, 9.548], [1.734, 4.76, 9.606], [9.226, 3.361, 2.961], [3.91, 9.086, 8.15], [1.321, 9.404, 4.724], [0.868, 2.527, 1.015], [7.465, 1.563, 9.384], [8.682, 5.924, 4.438], [8.898, 1.906, 5.409], [6.019, 3.682, 0.109], [6.309, 2.673, 6.654], [3.224, 7.348, 5.766], [1.11, 2.666, 5.794], [2.235, 1.179, 3.371]], "Ti": [[5.703, 6.782, 10.55]]}}, "run_times": ["a learned potential's quench at 7 K/ps in LAMMPS, 4 melts to a run, 4 runs (398 to 400 atoms): 2,956 to 3,188 s each on 4 vCPUs (AMD EPYC).", "a learned potential's quench of 6 small cells in LAMMPS (82 atoms): 174 s on 4 vCPUs (AMD EPYC).", "r²SCAN relaxation, 6 runs (80 to 82 atoms): 18 to 42 s each on 16 vCPUs (AMD EPYC, Intel Xeon).", "r²SCAN single point, 6 runs (80 to 82 atoms): 6 to 23 s each on 16 vCPUs (AMD EPYC, Intel Xeon).", "HSE06 single point, 6 runs (80 to 82 atoms): 18 to 24 s each on 16 vCPUs (AMD EPYC, Intel Xeon)."]}